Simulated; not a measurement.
{"formula": "BaCa6O(AsO4)4", "space_group": "R-3m", "property": "phonon spectrum", "method": {"name": "harmonic phonons by finite displacements in r²SCAN", "program": "Our DFT code for the forces and phonopy 4.13 for the interpolation, with our own scripts for the force constants and sums", "known_error": "In our tests of r²SCAN, 11 of 136 crystals with a measured structure had an imaginary mode, and in 7 crystals whose lowest mode was at 20i to 73i cm⁻¹, VASP's lay within 9 cm⁻¹ of it."}, "notes": ["The force constants are from frozen waves at 4 distinct wavevectors, on a superlattice that is at least 14 Å across.", "The LO–TO splitting is from Born charges and ε∞ found by perturbation theory in our DFT code with r²SCAN.", "The optical frequencies at Γ are without the shift of the longitudinal modes.", "The zone's boundary is listed only where a wave doubles the cell.", "The dispersion's lines are in the reciprocal axes of the conventional cell, and run from Γ up to the wave that doubles the primitive cell. A point with * is interpolated, which is least sure for the lowest branches, and can make a real mode imaginary. At ζ = 0 the longitudinal modes have their shift for that direction.", "A negative frequency is an imaginary one.", "Wavevectors q are in the reciprocal axes of the conventional cell.", "The remaining notes are on the crystal's structure and ground state.", "The gap in r²SCAN is typically 20 to 30% too narrow, by our tests."], "caution": "Some of these results are doubtful; see the notes after them.", "structure": {"cell": {"a": 7.249, "c": 25.952}, "sites": [["Ba", "3a", 0, 0, 0], ["Ca", "18h", 0.1535, 0.8465, 0.4373], ["As", "6c", 0, 0, 0.1343], ["As", "6c", 0, 0, 0.3171], ["O", "3b", 0, 0, 0.5], ["O", "6c", 0, 0, 0.1995], ["O", "6c", 0, 0, 0.383], ["O", "18h", 0.1252, 0.8748, 0.707], ["O", "18h", 0.1277, 0.8723, 0.116]], "relaxed_in": "r²SCAN", "starting_structure": "a guess, made by putting other elements into another crystal's structure, and relaxing or resizing it with learned potentials"}, "values": {"has_imaginary_modes": true, "most_imaginary_frequency_cm-1": -81, "most_imaginary_at": "q = (0, 1/2, 1)", "highest_frequency_cm-1": 920, "optical_frequencies_at_gamma_cm-1": [-9, -9, 43, 46, 46, 76, 84, 84, 88, 88, 112, 123, 123, 124, 135, 136, 138, 138, 138, 138, 143, 143, 165, 170, 182, 197, 197, 217, 217, 229, 240, 240, 242, 242, 251, 278, 278, 286, 286, 293, 294, 298, 310, 310, 324, 333, 333, 351, 351, 364, 364, 372, 375, 384, 384, 408, 408, 420, 427, 427, 430, 430, 443, 465, 465, 785, 788, 810, 810, 810, 810, 819, 820, 836, 857, 876, 876, 877, 879, 879, 886], "highest_longitudinal_frequency_at_gamma_cm-1": 920, "frequencies_at_zone_boundary_cm-1": {"q = (0, 1/2, 1)": [-81, 34, 43, 54, 63, 69, 76, 79, 82, 84, 84, 97, 111, 115, 116, 123, 126, 131, 148, 148, 149, 156, 172, 174, 178, 184, 187, 196, 202, 203, 209, 220, 220, 223, 232, 233, 238, 244, 247, 252, 270, 276, 287, 288, 301, 311, 320, 325, 343, 350, 350, 352, 364, 374, 376, 380, 382, 389, 392, 408, 419, 429, 429, 430, 441, 470, 474, 482, 788, 788, 806, 807, 812, 817, 819, 830, 841, 859, 875, 875, 877, 882, 894, 917], "q = (1/2, 0, 1/2)": [-52, 43, 49, 62, 64, 68, 78, 78, 83, 83, 99, 102, 104, 114, 116, 126, 126, 129, 135, 136, 139, 148, 151, 170, 185, 185, 193, 193, 197, 204, 210, 215, 223, 224, 234, 235, 237, 241, 253, 260, 273, 285, 287, 291, 291, 318, 322, 329, 341, 341, 352, 355, 360, 374, 378, 379, 383, 383, 386, 408, 415, 429, 434, 434, 434, 472, 476, 489, 786, 786, 806, 807, 812, 819, 819, 835, 846, 850, 876, 876, 877, 881, 894, 918], "q = (0, 0, 3/2)": [-33, -33, 48, 48, 52, 56, 56, 64, 64, 79, 98, 98, 99, 99, 107, 115, 115, 132, 136, 136, 141, 141, 146, 146, 155, 157, 160, 196, 196, 209, 209, 215, 240, 240, 247, 247, 251, 272, 277, 277, 287, 287, 293, 294, 307, 307, 314, 334, 334, 340, 357, 357, 364, 364, 381, 385, 388, 388, 397, 397, 429, 429, 434, 434, 441, 449, 463, 463, 788, 806, 810, 810, 810, 810, 821, 836, 849, 863, 876, 876, 877, 879, 879, 894]}, "dispersion_cm-1": {"(ζ, 0, 0)": {"ζ = 0": [-8, 0, 0, 0, 27, 43, 46, 46, 76, 84, 86, 89, 89, 112, 123, 123, 124, 135, 136, 138, 138, 138, 143, 143, 165, 170, 173, 182, 197, 197, 217, 220, 229, 240, 242, 242, 243, 251, 278, 283, 286, 286, 293, 294, 298, 310, 324, 329, 333, 333, 351, 355, 364, 364, 372, 375, 384, 394, 408, 420, 423, 427, 427, 430, 443, 465, 465, 486, 785, 788, 810, 810, 810, 819, 820, 831, 836, 857, 876, 876, 877, 879, 886, 920], "ζ = 3/4*": [-46, -33, 36, 51, 55, 69, 72, 73, 81, 85, 93, 94, 103, 107, 108, 122, 128, 134, 137, 139, 141, 149, 150, 163, 163, 171, 173, 187, 193, 197, 212, 220, 231, 235, 238, 246, 251, 255, 265, 266, 279, 279, 290, 291, 297, 314, 324, 326, 338, 343, 355, 357, 361, 368, 374, 378, 385, 392, 393, 409, 419, 429, 431, 433, 441, 468, 468, 475, 786, 796, 808, 809, 811, 817, 823, 829, 838, 859, 874, 876, 877, 880, 893, 909], "ζ = 3/2": [-81, 34, 43, 54, 63, 69, 76, 79, 82, 84, 84, 97, 111, 115, 116, 123, 126, 131, 148, 148, 149, 156, 172, 174, 178, 184, 187, 196, 202, 203, 209, 220, 220, 223, 232, 233, 238, 244, 247, 252, 270, 276, 287, 288, 301, 311, 320, 325, 343, 350, 350, 352, 364, 374, 376, 380, 382, 389, 392, 408, 419, 429, 429, 430, 441, 470, 474, 482, 788, 788, 806, 807, 812, 817, 819, 830, 841, 859, 875, 875, 877, 882, 894, 917]}, "(ζ, ζ, 0)": {"ζ = 0": [-8, 0, 0, 0, 27, 43, 46, 46, 76, 84, 86, 89, 89, 112, 123, 123, 124, 135, 136, 138, 138, 138, 143, 143, 165, 170, 173, 182, 197, 197, 217, 220, 229, 240, 242, 242, 243, 251, 278, 283, 286, 286, 293, 294, 298, 310, 324, 329, 333, 333, 351, 355, 364, 364, 372, 375, 384, 394, 408, 420, 423, 427, 427, 430, 443, 465, 465, 486, 785, 788, 810, 810, 810, 819, 820, 831, 836, 857, 876, 876, 877, 879, 886, 920], "ζ = 1/3*": [-45, -8, 36, 49, 67, 71, 73, 82, 84, 98, 103, 106, 108, 114, 117, 124, 131, 136, 137, 138, 152, 153, 157, 158, 174, 180, 194, 195, 204, 211, 213, 220, 224, 230, 232, 233, 236, 237, 251, 255, 274, 274, 278, 280, 294, 316, 323, 330, 344, 348, 352, 355, 369, 371, 379, 379, 382, 383, 389, 414, 414, 421, 429, 433, 437, 468, 483, 484, 786, 787, 805, 808, 808, 819, 819, 834, 843, 856, 874, 874, 883, 884, 891, 917], "ζ = 1/2": [-81, 34, 43, 54, 63, 69, 76, 79, 82, 84, 84, 97, 111, 115, 116, 123, 126, 131, 148, 148, 149, 156, 172, 174, 178, 184, 187, 196, 202, 203, 209, 220, 220, 223, 232, 233, 238, 244, 247, 252, 270, 276, 287, 288, 301, 311, 320, 325, 343, 350, 350, 352, 364, 374, 376, 380, 382, 389, 392, 408, 419, 429, 429, 430, 441, 470, 474, 482, 788, 788, 806, 807, 812, 817, 819, 830, 841, 859, 875, 875, 877, 882, 894, 917]}, "(0, 0, ζ)": {"ζ = 0": [-8, -8, 0, 0, 0, 43, 46, 46, 84, 84, 88, 89, 89, 112, 123, 123, 124, 135, 138, 138, 138, 138, 143, 143, 157, 165, 170, 197, 197, 217, 217, 229, 240, 240, 242, 242, 247, 257, 278, 278, 286, 286, 293, 294, 298, 310, 310, 333, 333, 351, 351, 364, 364, 366, 375, 380, 384, 384, 408, 408, 427, 427, 430, 430, 443, 446, 465, 465, 788, 808, 810, 810, 810, 810, 820, 836, 847, 864, 876, 876, 877, 879, 879, 894], "ζ = 3/4*": [-30, -30, 31, 31, 47, 52, 52, 54, 78, 78, 86, 93, 93, 112, 114, 118, 118, 136, 136, 140, 140, 144, 145, 145, 145, 163, 168, 193, 193, 217, 217, 221, 237, 237, 246, 246, 249, 265, 278, 278, 286, 286, 293, 294, 305, 309, 309, 333, 333, 352, 354, 354, 364, 364, 380, 383, 385, 385, 403, 403, 429, 429, 431, 431, 441, 448, 464, 464, 788, 807, 810, 810, 810, 810, 821, 836, 848, 863, 876, 876, 877, 879, 879, 894], "ζ = 5/4*": [-33, -33, 48, 48, 51, 51, 51, 68, 68, 77, 90, 97, 97, 107, 108, 115, 115, 134, 136, 136, 141, 141, 146, 146, 152, 159, 161, 195, 195, 211, 211, 216, 239, 239, 247, 247, 250, 271, 278, 278, 287, 287, 293, 294, 307, 307, 312, 334, 334, 342, 357, 357, 364, 364, 381, 385, 387, 387, 398, 398, 429, 429, 433, 433, 441, 449, 464, 464, 788, 806, 810, 810, 810, 810, 821, 836, 849, 863, 876, 876, 877, 879, 879, 894], "ζ = 3/2": [-33, -33, 48, 48, 52, 56, 56, 64, 64, 79, 98, 98, 99, 99, 107, 115, 115, 132, 136, 136, 141, 141, 146, 146, 155, 157, 160, 196, 196, 209, 209, 215, 240, 240, 247, 247, 251, 272, 277, 277, 287, 287, 293, 294, 307, 307, 314, 334, 334, 340, 357, 357, 364, 364, 381, 385, 388, 388, 397, 397, 429, 429, 434, 434, 441, 449, 463, 463, 788, 806, 810, 810, 810, 810, 821, 836, 849, 863, 876, 876, 877, 879, 879, 894]}}, "density_of_states": {"bin_width_cm-1": 50, "percent_of_modes": [3, 10, 12, 9, 10, 9, 6, 11, 7, 4, 0, 0, 0, 0, 0, 2, 8, 7, 1], "percent_imaginary": 1.6}, "mean_frequency_cm-1": null, "zero_point_energy_meV_per_atom": null, "vibrational_entropy_J_per_K_mol_atoms": null, "isochoric_heat_capacity_J_per_K_mol_atoms": null}, "ground_state": {"method": "r²SCAN", "program": "our DFT code", "energy_above_hull_meV_per_atom": 0, "magnetic_order": "none"}, "notes_on_the_results": {"notes": ["There are imaginary modes at 4 of the 4 wavevectors that were calculated. The lowest calculated mode is 81i cm⁻¹ at q = (0, 1/2, 1). It has 82% of its kinetic energy on O and 13% on Ca. O moves furthest. So the crystal would distort at 0 K, unless zero-point motion prevents it. Heat can make such a structure stable, which harmonic phonons can't show.", "The sums over the modes don't count as values, since they need every mode to be real. With every imaginary mode, which is 1.6% of all, taken as a real one of the same size, the sums over the zone give a mean frequency of 355 cm⁻¹, a zero-point energy of 66.0 meV per atom, and at 298 K an entropy of 22.9 and a heat capacity of 19.1 J/(K·mol of atoms). The lowest gap in the spectrum runs from 489 to 785 cm⁻¹."]}, "run_times": {"this_property": ["Our DFT code, r²SCAN single point (28 atoms, 4×4×4 k-mesh): 23 s on 4 vCPUs (AMD EPYC).", "Our DFT code, r²SCAN single point, 87 runs: from 18 s (28 atoms, 4×4×4 k-mesh) to 78 s (56 atoms, 32 k-points) on 16 vCPUs, summing to 62 min.", "Our DFT code, r²SCAN DFPT permittivity and Born charges with their ground state (28 atoms, 25 k-points, further k-points of its own for the field's response): 24 s on 16 vCPUs (AMD EPYC).", "phonopy, phonon spectrum and thermal properties from given force constants (28 atoms): 9 s on 4 vCPUs (AMD EPYC).", "phonopy, phonon density of states from given force constants (28 atoms): 4 s on 4 vCPUs (AMD EPYC).", "phonopy, phonon dispersion from given force constants (28 atoms): 2 s on 4 vCPUs (AMD EPYC).", "Together these used 17 vCPU-hours."]}}